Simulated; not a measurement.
{"reaction": "SiH(N(CH3)2)3 + SiCl2 → CH3N(CH3)Si(N(CH3)2)(SiHCl2)N(CH3)CH3", "what": "Insertion in the gas: SiCl2 inserts into the Si–H bond.", "about": "One reaction of two uncharged molecules in the gas. The first is a precursor for atomic layer or chemical vapour deposition, a fragment of one or the product of its earlier exchanges, and the other a co-reactant, etchant, by-product or radical that it may meet. Such reactions run where doses overlap, and are only analogues of those on a surface. The reaction was listed by rule, so the same pair may react faster in another way, and its molecules may never have been made. Each is taken as a monomer, though some, such as BH3 and many of Al's, dimerise. Formulas show which atoms are joined, and no multiple bonds.", "method": {"program": "PySCF 2.15.1, in Gaussian basis sets with density fitting. Elements beyond Kr have scalar-relativistic core potentials, and lighter ones no relativity.", "search": "The learned potential OrbMol-v2 searched each molecule's shapes, conformers and spins. It sought the path from random guesses with the bonds half made, and by drawing the free molecules together, and followed each saddle down on both sides. Isomers of one complex are taken to interconvert freely.", "structures": "The lowest few forms of each molecule and the lowest path's saddles were relaxed in ωB97X-D3(BJ), in def2-TZVP with def2-SVP on C and H. So were that path's intermediates, and the reactants' complex and the deepest one where the potential binds them by over 34 kJ/mol, in one whole spin. That functional also gave the harmonic vibrations (by finite differences), the dipoles, the Mayer bond orders and the Hirshfeld charges, whose free atoms are spherical, spin-restricted Hartree–Fock ones.", "energies": "Single points on those structures in def2-TZVPD, with no counterpoise correction. ωB97M-V is the main method, and each molecule has the spin that is lowest in it. Open shells are unrestricted, and so is a singlet saddle, pair's complex or molecule with a partly filled d shell, where ωB97X-D3(BJ) finds that lower. Those states were tested for stability only in that functional, from which the others start. The d⁰ molecules of Cr, Ru and Os were tested too, unless a doubt says otherwise, but are taken as open shells only where all four functionals prefer that by 8 kJ/mol or more, since exact exchange favours it. Other singlet molecules are restricted and untested. r²SCAN has no exact exchange, and usually puts barriers too low. Spin–orbit coupling is left out, but for the levels of free O, OH and halogen atoms, which are from separate first-order PBE0 runs in our DFT code.", "thermal_terms": "Ideal gases at 1 bar, of rigid rotors with unscaled harmonic vibrations, each in one conformer. The entropy of modes under about 100 cm⁻¹ is damped by Grimme's formula. All the methods share these terms.", "rates": "Transition-state theory from the free reactants over each saddle, with Eckart's tunnelling. That is in series with their meeting, as hard spheres 5 Å across, and with the products' parting, by detailed balance with such a meeting (or for a single product, with its falling apart at kT/h). They're forward rates, in the limit of high pressure, with any complex in a steady state. An error of 10 kJ/mol changes one eightfold at 300 °C. The shared entropies' error can be tenfold too, and isn't in the spread."}, "known_errors": ["Against measurements on small molecules, ωB97M-V missed three of our five marks. Its reaction enthalpies are off by 7 kJ/mol on average (8%) in 27 cases with no transition metal, which passed, and by 20 (24%) in 14 with one, which missed. Its 16 rates of abstraction are off threefold on average, which passed. Its 12 other rates are off twentyfold, and their changes between like cases by 106%, which missed. The worst are its only two of transition metals: Ti(NMe2)4 with NH3 is ten million times too slow, for no known reason, and Fe(CO)4 with H2, which changes spin, 20,000 times too fast. Its 20 activation energies are off by 7 kJ/mol (42%), which missed. In that order CCSD(T), which lacks that Ti case, is off by 6%, 16%, elevenfold, eightfold and 21%. Four more cases have no calculated rate. Nearly all the rates are of silanes and germanes, and none is of Mo, W, Ru, Rh or Ir, nor of an exchange between centres, a silylation, an addition to an oxo or a transfer of O.", "In 47 random cases with a rate, most of them small, a separate search from other random starts gave one over ten times higher in 1 (2%), by 300,000 times, and over ten times lower in 2.", "DFT refines only the potential's lowest saddle for a stage, unless that fails. "], "molecules": {"SiH(N(CH3)2)3": {"spin": "singlet", "reacting_bonds": ["Si–H 1.49 Å, order 0.97"], "charges_e": ["Si +0.41"], "dipole_D": 1.03, "symmetry_number": 3}, "SiCl2": {"spin": "singlet", "dipole_D": 0.89, "symmetry_number": 2}, "CH3N(CH3)Si(N(CH3)2)(SiHCl2)N(CH3)CH3": {"spin": "singlet", "reacting_bonds": ["Si–Si 2.34 Å, order 0.89", "Si–H 1.48 Å, order 0.93"], "charges_e": ["Si +0.35", "Si +0.23"], "dipole_D": 3.3, "symmetry_number": 1}}, "the_parted_bond_in_the_product": "Si–H 3.34 Å, order 0.00", "reaction_enthalpy_at_298_K_kJ_mol": {"ωB97M-V": -133.7, "PW6B95-D3(BJ)": -146.3, "PBE0-D3(BJ)": -161.5, "r²SCAN-D4": -158.6, "range": "27.8 kJ/mol, 19% of their mean size", "signs": "agree"}, "of_which_zero_point_kJ_mol": 6.3, "reaction_entropy_at_298_K_J_mol_K": -173.0, "ωB97M-V_reaction_free_energy_at_1_bar_kJ_mol": {"100 °C": -68.3, "200 °C": -49.9, "300 °C": -31.6, "400 °C": -13.4}, "paths": [{"whole_spin": "singlet", "tries": 224, "path": "The lowest found. A lower one may exist.", "stages": [{"saddle_between": "the reactants' complex and the product, by descents on the potential, whose saddle is like this one", "imaginary_mode_cm-1": "275i", "enthalpy_over_the_free_reactants_at_298_K_kJ_mol": {"ωB97M-V": 36.0, "PW6B95-D3(BJ)": 18.6, "PBE0-D3(BJ)": 8.5, "r²SCAN-D4": 6.2, "range": "29.8 kJ/mol, 172% of their mean size", "signs": "agree"}, "of_which_zero_point_kJ_mol": 5.9, "entropy_at_298_K_J_mol_K": -177.5, "parting": ["Si–H 1.79 Å, order 0.32"], "forming": ["Si–Si 2.48 Å, order 0.60", "Si–H 1.62 Å, order 0.57"], "charge_on_the_first_reactants_atoms_e": 0.22, "structure_Å": "C 0.00 0.00 0.00; H 1.09 -0.09 -0.05; H -0.44 -0.93 -0.41; H -0.31 0.07 1.06; N -0.45 1.14 -0.78; C -1.90 1.23 -0.87; H -2.19 2.10 -1.48; H -2.31 0.33 -1.35; H -2.36 1.35 0.12; Si 0.44 2.59 -0.94; H 0.40 4.32 -0.53; N 2.02 2.40 -0.35; C 2.29 2.12 1.05; H 1.40 1.71 1.55; H 2.59 3.03 1.60; H 3.11 1.38 1.15; C 3.11 3.12 -1.00; H 2.88 3.28 -2.06; H 4.04 2.53 -0.94; H 3.30 4.10 -0.53; N 0.20 3.13 -2.54; C 0.34 4.49 -3.02; H 0.52 5.19 -2.19; H -0.58 4.81 -3.54; H 1.19 4.57 -3.73; C -0.11 2.20 -3.62; H -0.19 1.17 -3.23; H 0.68 2.22 -4.39; H -1.07 2.46 -4.10; Cl 0.49 5.26 1.96; Si -0.67 4.11 0.66; Cl -2.02 5.46 -0.22"}], "lowest_complexes_found": [{"what": "the reactants' complex", "enthalpy_over_the_free_reactants_at_298_K_kJ_mol": {"ωB97M-V": -84.9, "PW6B95-D3(BJ)": -88.8, "PBE0-D3(BJ)": -89.9, "r²SCAN-D4": -83.3, "range": "6.6 kJ/mol, 8% of their mean size", "signs": "agree"}, "entropy_at_298_K_J_mol_K": -193.3, "parting": ["Si–H 1.47 Å, order 1.01"], "forming": ["Si–Si 3.10 Å, order 0.00", "Si–H 3.67 Å, order 0.00"], "other_bonds_between_the_two": ["N–Si 2.04 Å, order 0.60"], "charge_on_the_first_reactants_atoms_e": 0.31}]}], "rates": {"°C": [100, 200, 300, 400], "log10_rate_constant_cm3_per_molecule_and_s": {"ωB97M-V": [-20.8, -19.6, -18.8, -18.3], "PW6B95-D3(BJ)": [-18.4, -17.7, -17.3, -16.9], "PBE0-D3(BJ)": [-16.9, -16.6, -16.3, -16.1], "r²SCAN-D4": [-16.6, -16.3, -16.1, -16.0], "range": [4.2, 3.3, 2.7, 2.3]}, "ωB97M-V_log10_chance_per_collision": [-11.2, -10.1, -9.4, -8.8], "ωB97M-V_limited_at_300_°C_by": "a saddle", "ωB97M-V_tunnelling_factor_at_the_highest_saddle": [1.0, 1.0, 1.0, 1.0]}, "doubts": ["A single product has to lose its energy in collisions, so at a reactor's low pressure the rate can be far lower, or the product may fall apart in another way."], "run_times": ["search over shapes, conformers and spins, with the learned potential OrbMol-v2, 2 runs (29 to 32 atoms): 83 to 133 s each on 16 vCPUs (AMD EPYC).", "ωB97X-D3(BJ) relaxations and vibrations, and single points in four functionals, in PySCF, 2 runs (29 to 32 atoms): 1,733 to 5,696 s each on 16 vCPUs (AMD EPYC).", "search over shapes, conformers and spins, with the learned potential OrbMol-v2 (3 atoms): 10 s on 4 vCPUs (AMD EPYC).", "ωB97X-D3(BJ) relaxations and vibrations, and single points in four functionals, in PySCF (3 atoms): 74 s on 4 vCPUs (AMD EPYC).", "search for a reaction's path, with the learned potential OrbMol-v2, 2 runs (32 atoms): 3,334 to 3,657 s each on 16 vCPUs (AMD EPYC).", "ωB97X-D3(BJ) saddle search and vibrations, and single points in four functionals, in PySCF (32 atoms): 5,869 s on 16 vCPUs (AMD EPYC).", "ωB97X-D3(BJ) relaxation of a complex, its vibrations, and single points in four functionals, in PySCF (32 atoms): 8,345 s on 16 vCPUs (AMD EPYC)."]}